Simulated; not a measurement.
{"material": "amorphous Y₄₄Si₃₄Al₂₂ oxide", "family": "silicate, aluminate and oxynitride glasses", "design": {"Al": 22, "Mg": 0, "Sr": 0, "La": 0, "Y": 44, "Sc": 0, "Ta": 0, "Ti": 0, "nitrogen": 0}, "nominal_atomic_percent": {"Y": 16.48, "Si": 12.73, "Al": 8.24, "O": 62.55}, "method": "One small cell of this glass, which a learned potential quenched from the melt. r²SCAN in the DFT code relaxed the atoms without spin, in a cell whose volume the potential had set, and HSE06 was run on the result. A gap lies between a cell's highest filled and lowest empty levels at Γ, so tail and defect states count. The formation energy is from the elements' crystals and O₂ and N₂ molecules, with no correction. The quench is many orders of magnitude faster than any real melt's, and the glass has no hydrogen or pores, so a deposited film may be denser or lighter. This composition may crystallise or unmix when it is really melted.", "check_against_measurements": "None of these values has been checked against measurements.", "atoms_in_the_cell": {"Al": 6, "O": 50, "Si": 10, "Y": 14}, "shows_crystalline_order": false, "formation_energy_ev_per_atom": -3.388, "r2scan_gap_ev": 4.495, "hse06_gap_ev": 5.533, "relaxation": {"converged": true, "steps": 8, "energy_change_ev": -0.086, "largest_force_left_ev_per_angstrom": 0.024}, "structure_from_the_learned_potential": {"cubic_cell_side_angstrom": 10.218, "positions_angstrom": {"Al": [[4.728, 6.901, 6.796], [0.909, 0.669, 8.59], [5.582, 0.575, 7.457], [8.894, 8.19, 4.363], [10.168, 4.849, 0.843], [8.352, 9.545, 8.858]], "O": [[6.801, 5.357, 1.572], [4.975, 7.269, 8.612], [5.315, 2.284, 7.831], [5.197, 0.353, 5.72], [7.487, 2.31, 5.29], [8.808, 4.818, 9.979], [1.848, 3.793, 7.104], [1.799, 0.235, 10.067], [10.182, 3.195, 1.494], [5.17, 9.394, 3.327], [6.339, 8.345, 0.357], [6.059, 2.61, 0.301], [0.152, 7.084, 4.485], [5.486, 7.983, 5.676], [7.446, 9.573, 4.503], [0.665, 4.448, 4.318], [1.255, 0.852, 2.972], [3.7, 3.446, 9.753], [3.833, 8.8, 0.566], [4.821, 9.88, 8.704], [0.008, 9.655, 4.912], [8.043, 1.992, 2.755], [8.354, 7.767, 8.764], [2.304, 9.007, 4.216], [2.05, 0.991, 7.295], [3.802, 6.017, 0.98], [2.952, 6.785, 6.734], [7.962, 5.656, 7.381], [0.267, 2.188, 9.154], [2.425, 6.107, 3.692], [7.251, 0.056, 7.68], [1.838, 7.839, 9.45], [1.235, 4.697, 9.874], [2.782, 2.476, 5.165], [3.129, 2.729, 2.237], [4.968, 5.208, 6.324], [5.818, 4.594, 8.844], [5.473, 2.614, 3.46], [7.649, 7.178, 3.401], [9.54, 9.036, 2.765], [8.285, 0.182, 0.173], [9.887, 9.854, 7.963], [8.668, 8.034, 6.164], [1.714, 8.694, 1.883], [0.162, 2.175, 5.89], [8.2, 2.906, 8.054], [5.187, 5.921, 3.422], [7.359, 4.444, 3.959], [0.177, 5.967, 2.109], [0.183, 6.489, 7.407]], "Si": [[2.171, 8.936, 0.338], [5.836, 9.319, 4.852], [8.861, 7.007, 7.373], [0.793, 5.893, 3.581], [1.723, 2.303, 6.398], [6.801, 5.812, 3.148], [5.022, 8.609, 9.639], [0.911, 9.481, 3.315], [7.044, 2.782, 3.79], [5.21, 3.134, 9.232]], "Y": [[4.714, 4.16, 1.756], [2.9, 5.902, 9.243], [6.731, 3.927, 6.774], [9.999, 4.202, 8.028], [3.639, 1.152, 3.675], [1.251, 8.165, 6.186], [10.203, 2.52, 3.575], [8.337, 2.43, 0.043], [3.74, 7.543, 2.672], [1.887, 2.532, 0.488], [3.023, 4.799, 5.412], [7.517, 9.494, 2.042], [7.037, 6.152, 9.753], [8.731, 0.608, 6.141]]}}, "structure_relaxed_by_dft": {"cubic_cell_side_angstrom": 10.218, "positions_angstrom": {"Al": [[4.713, 6.925, 6.809], [0.906, 0.686, 8.586], [5.582, 0.571, 7.449], [8.858, 8.172, 4.341], [10.191, 4.885, 0.839], [8.361, 9.545, 8.855]], "O": [[6.798, 5.357, 1.575], [4.965, 7.278, 8.634], [5.333, 2.283, 7.845], [5.19, 0.344, 5.713], [7.42, 2.271, 5.332], [8.839, 4.845, 9.958], [1.862, 3.786, 7.099], [1.805, 0.225, 10.049], [10.162, 3.227, 1.493], [5.154, 9.383, 3.337], [6.356, 8.401, 0.343], [6.08, 2.573, 0.307], [0.144, 7.1, 4.478], [5.504, 7.988, 5.695], [7.437, 9.562, 4.496], [0.658, 4.469, 4.316], [1.244, 0.864, 2.919], [3.729, 3.434, 9.801], [3.835, 8.794, 0.583], [4.792, 9.888, 8.694], [0.001, 9.681, 4.854], [8.037, 1.881, 2.811], [8.356, 7.768, 8.755], [2.302, 9.053, 4.193], [2.046, 0.993, 7.29], [3.798, 6.002, 0.992], [2.941, 6.826, 6.694], [7.97, 5.664, 7.344], [0.269, 2.201, 9.152], [2.424, 6.131, 3.721], [7.253, 0.047, 7.677], [1.853, 7.821, 9.458], [1.257, 4.674, 9.879], [2.769, 2.472, 5.156], [3.087, 2.752, 2.275], [4.961, 5.23, 6.366], [5.847, 4.576, 8.885], [5.472, 2.527, 3.416], [7.639, 7.077, 3.505], [9.501, 9.022, 2.732], [8.339, 0.224, 0.151], [9.896, 9.867, 7.941], [8.714, 8.072, 6.167], [1.688, 8.695, 1.869], [0.165, 2.172, 5.875], [8.217, 2.934, 8.046], [5.172, 5.826, 3.443], [7.353, 4.355, 3.924], [0.216, 5.99, 2.106], [0.182, 6.499, 7.41]], "Si": [[2.173, 8.929, 0.334], [5.83, 9.314, 4.85], [8.862, 7.015, 7.363], [0.799, 5.909, 3.59], [1.72, 2.301, 6.392], [6.79, 5.752, 3.16], [5.024, 8.633, 9.643], [0.896, 9.498, 3.297], [7.02, 2.702, 3.816], [5.227, 3.115, 9.254]], "Y": [[4.713, 4.116, 1.757], [2.917, 5.897, 9.265], [6.735, 3.925, 6.789], [10.018, 4.237, 8.02], [3.592, 1.127, 3.678], [1.218, 8.193, 6.178], [10.208, 2.547, 3.567], [8.362, 2.48, 10.206], [3.749, 7.52, 2.675], [1.874, 2.529, 0.5], [3.038, 4.821, 5.419], [7.538, 9.678, 2.035], [7.041, 6.168, 9.773], [8.734, 0.585, 6.118]]}}, "run_times": ["a learned potential's quench at 7 K/ps in LAMMPS, 4 melts to a run, 4 runs (398 to 403 atoms): 3,659 to 4,357 s each on 4 vCPUs (AMD EPYC).", "a learned potential's quench of 6 small cells in LAMMPS (80 atoms): 212 s on 4 vCPUs (AMD EPYC).", "r²SCAN relaxation, 6 runs (80 to 83 atoms): 38 to 62 s each on 16 vCPUs (Intel Xeon).", "r²SCAN single point, 6 runs (80 to 83 atoms): 9 to 16 s each on 16 vCPUs (Intel Xeon).", "HSE06 single point, 6 runs (80 to 83 atoms): 23 to 42 s each on 16 vCPUs (Intel Xeon)."]}